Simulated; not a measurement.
{"property": "how strain changes a point defect's energies", "host": "zinc-blende ZnTe", "formula": "ZnTe", "defect": "a vacancy of Zn paired with a vacancy of Zn", "symbol": "v_Zn–v_Zn", "method": "Plane-wave PAW DFT, in a supercell of 256 sites with one k-point away from Γ, Gaussian smearing of 0.01 eV and no symmetry, at 0 K and without vibrations, dispersion or spin–orbit coupling. Each charge starts from its own lowest site, structure and spin, which a search of many sites, rebonded shapes and random moves had found in r²SCAN and HSE06, without strain and with an older build. Other low shapes or spins were tried again here, and any that came lower was taken. HSE06 relaxed the atoms to 0.005 eV/Å without strain, and to 0.01 at each strain of the series. DD-r²SCAN and r²SCAN each moved the atoms again, without strain. Each method has its own lattice and elastic constants, and its cutoff's middle is 390 eV in HSE06, 450 eV in DD-r²SCAN and 450 eV in r²SCAN. DD-r²SCAN is a dielectric-dependent global hybrid on r²SCAN, whose 12.7% of exact exchange is the inverse of r²SCAN's optical permittivity. G₀W₀ gives only the slope of the host's gap, on r²SCAN's orbitals and lattice and among 6×6×6 k-points. Each relaxed cell was searched for lower electronic states, with an open shell's net spin held. A strained one starts from the unstrained structure and magnetic order, so another form may come lower under strain. Dipoles come from the stress less the perfect supercell's, averaged over the defect's own symmetry. Charged formation energies have Kumagai and Oba's correction, with r²SCAN's static permittivity and its slope in the strain. Their dipoles take the band edge's own slope, in place of the program's estimated offset.", "known_error": "Against measurements, and as a share of their mean size, HSE06 missed the volumes of 12 dopants in Si, Ge, GaAs and diamond by 20% on average, the pressure shifts of 16 levels in Si, Ge, GaAs and InP by 19%, and the traceless dipoles of 6 defects in Si and diamond by 26%, with every clear sign right. Most of those levels' shifts are largely the band's own. No other host was checked, and so no oxide or nitride.", "definitions": "Strain and stress are positive in tension. The conventional cell's a lies along x and its b in the plane of x and y, and tensors are listed as xx, yy, zz, yz, xz and xy. The elastic dipole is minus the formation energy's slope in the strain, with the atoms' chemical potentials fixed. The relaxation volume is that energy's slope in the pressure, where 1 Å³ is 6.24 meV/GPa. It's the crystal's change of volume at a fixed number of sites. An atom's listed neighbours are only its nearest, and may leave out bonds that are over about a tenth longer. So these volumes and the series leave out the new site that a vacancy's atom may take elsewhere, which its formation volume and enthalpy would include. A charged defect's values depend on where its electrons go, and have the Fermi level tied to the valence band's top unless they name the conduction band. Where a strain splits either edge, dipoles and slopes take its mean, while the series takes the highest valence state and the lowest conduction one. Under biaxial strain the crystal is a film on the named plane with a free face, and under uniaxial stress a bar along the named direction with free sides, both by linear elasticity. Slopes are for the printed orientation under each equivalent plane or direction. The series takes at each sign the one that lowers the energy most, as if the defect could turn. Each charge is oriented and turned by itself, so the difference of two charges' printed slopes needn't be a level's.", "notes": ["At the charge -3: In the search this pair lay above its separated parts at every Fermi level, so it isn't bound, and would last only while they can't move.", "At the charge -4: In the search this pair lay above its separated parts at every Fermi level, so it isn't bound, and would last only while they can't move.", "By the search it can also take the charge 0, at which it wasn't strained.", "In HSE06 the correction for the charge's images gives +9 Å³ of the relaxation volume of the charge -4, which is less sure for that."], "host_crystal": {"space_group": "F-43m", "a_b_c_Å": {"HSE06": [6.146, 6.146, 6.146], "DD-r²SCAN": [6.111, 6.111, 6.111], "r²SCAN": [6.114, 6.114, 6.114]}, "volume_per_atom_Å3": {"HSE06": 29.02, "DD-r²SCAN": 28.53, "r²SCAN": 28.57}, "bulk_modulus_GPa": {"HSE06": 48, "DD-r²SCAN": 51, "r²SCAN": 50}, "elastic_constants_in_HSE06_GPa": {"C11": 69, "C12": 37, "C44": 32}, "band_gap_eV": {"HSE06": 2.16, "DD-r²SCAN": 2.5, "r²SCAN": 1.8}, "gap_under_pressure_meV_per_GPa": {"HSE06": 109.3, "DD-r²SCAN": 105.4, "r²SCAN": 101.0, "G₀W₀": 112.7}, "dipole_to_add_per_unit_charge_for_the_conduction_band_in_HSE06_eV": [5.2, 5.2, 5.2, 0.0, 0.0, 0.0]}, "states": [{"charge": -2, "net_spin_μB": 0, "structure_in_HSE06": {"point_group_within_0.04_Å": "m", "in_words": "A site of Zn, which in the perfect crystal has 4 neighbours at a mean 2.66 Å, is empty, with 2 Te at 2.08 to 2.17 Å and 2 Te at 2.55 to 2.56 Å from its middle. A site of Zn, which in the perfect crystal has 4 neighbours at a mean 2.66 Å, is empty, with 3 Te at 2.45 to 2.50 Å and 1 Te at 3.36 Å from its middle. The host's other largest moves are Te by 0.80 Å, Te by 0.75 Å and Zn by 0.54 Å.", "nearest_atoms_Å": ["Te -0.57 -1.57 -0.57", "Te -2.55 -1.64 -2.55", "Te 2.94 -1.43 2.94", "Te 0.07 1.45 2.94", "Te 2.94 1.45 0.07", "Te -0.06 1.50 -2.98", "Te -2.98 1.50 -0.06", "Zn -4.88 0.38 -4.88"]}, "elastic_dipole_eV": {"HSE06": [-6.9, -2.9, -6.9, -0.6, -3.2, -0.6], "DD-r²SCAN": [-7.6, -3.2, -7.6, -0.6, -3.6, -0.6], "r²SCAN": [-7.8, -3.5, -7.8, -0.5, -3.7, -0.5]}, "relaxation_volume_Å3": {"HSE06": -18.8, "DD-r²SCAN": -19.2, "r²SCAN": -20.6}, "relaxation_volume_with_the_Fermi_level_at_the_conduction_band_Å3": {"HSE06": -53.9, "DD-r²SCAN": -53.0, "r²SCAN": -52.9}, "slopes_of_the_formation_energy": {"meV_per_%_of_biaxial_strain": {"(0 0 1), (1 0 0)": {"HSE06": 24, "DD-r²SCAN": 25, "r²SCAN": 28}, "(0 1 0)": {"HSE06": 108, "DD-r²SCAN": 117, "r²SCAN": 119}}, "meV_per_%_of_strain_under_uniaxial_stress": {"[1 1 0], [0 1 1]": {"HSE06": 18, "DD-r²SCAN": 18, "r²SCAN": 20}, "[1 -1 0], [0 1 -1]": {"HSE06": 6, "DD-r²SCAN": 7, "r²SCAN": 9}, "[1 0 -1]": {"HSE06": 21, "DD-r²SCAN": 21, "r²SCAN": 22}, "[1 0 1]": {"HSE06": 85, "DD-r²SCAN": 95, "r²SCAN": 96}}}}, {"charge": -3, "net_spin_μB": 1, "structure_in_HSE06": {"point_group_within_0.04_Å": "mm2", "in_words": "A site of Zn, which in the perfect crystal has 4 neighbours at a mean 2.66 Å, is empty, with 4 Te at 2.45 to 2.60 Å from its middle. A second has the same distances. The largest moments, in μB, are 0.72 on Te.", "nearest_atoms_Å": ["Te -2.93 -1.47 -2.93", "Te 2.93 -1.46 2.93", "Te -0.07 1.45 -2.96", "Te 0.06 1.45 2.96", "Te -2.96 1.45 -0.06", "Te 2.96 1.45 0.07", "Te 0.00 -1.43 0.00"]}, "elastic_dipole_eV": {"HSE06": [-8.7, -7.5, -8.7, 0.0, -2.1, 0.0], "DD-r²SCAN": [-9.2, -7.9, -9.2, 0.0, -2.2, 0.0], "r²SCAN": [-9.5, -8.0, -9.5, 0.0, -2.4, 0.0]}, "relaxation_volume_Å3": {"HSE06": -28.0, "DD-r²SCAN": -27.6, "r²SCAN": -28.9}, "relaxation_volume_with_the_Fermi_level_at_the_conduction_band_Å3": {"HSE06": -80.6, "DD-r²SCAN": -78.3, "r²SCAN": -77.5}, "slopes_of_the_formation_energy": {"meV_per_%_of_biaxial_strain": {"(0 0 1), (1 0 0)": {"HSE06": 69, "DD-r²SCAN": 71, "r²SCAN": 72}, "(0 1 0)": {"HSE06": 94, "DD-r²SCAN": 98, "r²SCAN": 102}}, "meV_per_%_of_strain_under_uniaxial_stress": {"[1 1 0], [1 -1 0], [0 1 1], [0 1 -1]": {"HSE06": 34, "DD-r²SCAN": 35, "r²SCAN": 36}, "[1 0 -1]": {"HSE06": 25, "DD-r²SCAN": 26, "r²SCAN": 27}, "[1 0 1]": {"HSE06": 68, "DD-r²SCAN": 71, "r²SCAN": 75}}}}, {"charge": -4, "net_spin_μB": 0, "structure_in_HSE06": {"point_group_within_0.04_Å": "mm2", "in_words": "A site of Zn, which in the perfect crystal has 4 neighbours at a mean 2.66 Å, is empty, with 4 Te at 2.46 to 2.57 Å from its middle. A second has the same distances.", "nearest_atoms_Å": ["Te 2.96 2.96 -1.43", "Te -2.96 -2.96 -1.43", "Te 2.96 0.08 1.45", "Te 0.08 2.96 1.45", "Te -0.08 -2.96 1.45", "Te -2.96 -0.08 1.45", "Te 0.00 0.00 -1.38"]}, "elastic_dipole_eV": {"HSE06": [-7.8, -7.8, -7.1, 0.0, 0.0, -0.5], "DD-r²SCAN": [-8.2, -8.2, -7.5, 0.0, 0.0, -0.5], "r²SCAN": [-8.4, -8.4, -7.7, 0.0, 0.0, -0.5]}, "relaxation_volume_Å3": {"HSE06": -25.4, "DD-r²SCAN": -25.1, "r²SCAN": -26.4}, "relaxation_volume_with_the_Fermi_level_at_the_conduction_band_Å3": {"HSE06": -95.5, "DD-r²SCAN": -92.7, "r²SCAN": -91.1}, "slopes_of_the_formation_energy": {"meV_per_%_of_biaxial_strain": {"(0 0 1)": {"HSE06": 80, "DD-r²SCAN": 83, "r²SCAN": 85}, "(0 1 0), (1 0 0)": {"HSE06": 65, "DD-r²SCAN": 68, "r²SCAN": 70}}, "meV_per_%_of_strain_under_uniaxial_stress": {"[1 1 0]": {"HSE06": 44, "DD-r²SCAN": 46, "r²SCAN": 48}, "[1 -1 0]": {"HSE06": 34, "DD-r²SCAN": 36, "r²SCAN": 37}, "[1 0 -1], [0 1 1], [0 1 -1], [1 0 1]": {"HSE06": 32, "DD-r²SCAN": 34, "r²SCAN": 35}}}}], "levels": [{"transition": "(-2/-3)", "above_the_valence_band_eV": {"HSE06": 1.2, "DD-r²SCAN": 1.08, "r²SCAN": 0.72}, "growth_of_its_distance_from_the_valence_band_meV_per_GPa": {"HSE06": -57, "DD-r²SCAN": -52, "r²SCAN": -52}, "growth_of_its_distance_from_the_conduction_band_meV_per_GPa": {"HSE06": 167, "DD-r²SCAN": 158, "r²SCAN": 153}}, {"transition": "(-3/-4)", "above_the_valence_band_eV": {"HSE06": 1.74, "DD-r²SCAN": 1.84, "r²SCAN": 1.46}, "growth_of_its_distance_from_the_valence_band_meV_per_GPa": {"HSE06": 17, "DD-r²SCAN": 15, "r²SCAN": 16}, "growth_of_its_distance_from_the_conduction_band_meV_per_GPa": {"HSE06": 93, "DD-r²SCAN": 90, "r²SCAN": 85}}], "agreement_of_the_methods": "Each of the defect's volumes and slopes has 3 methods. Of the 26 that aren't close to zero, they agree on every sign, and their range is a median 7% of the largest size. They agree on the order of the charges' volumes.", "series_in_HSE06": {"hydrostatic_pressure": {"volume_change_%": [-1.5, 0.0, 1.5], "pressure_GPa": [0.74, 0.0, -0.69], "band_gap_eV": [2.234, 2.156, 2.078], "charge_-2": {"change_in_formation_energy_meV": [-101, 0, 72], "mean_distance_from_an_empty_site_of_Zn_to_its_neighbours_Å": [2.484, 2.521, 2.558]}, "charge_-3": {"change_in_formation_energy_meV": [-142, 0, 113], "mean_distance_from_an_empty_site_of_Zn_to_its_neighbours_Å": [2.482, 2.519, 2.561]}, "charge_-4": {"change_in_formation_energy_meV": [-134, 0, 103], "mean_distance_from_an_empty_site_of_Zn_to_its_neighbours_Å": [2.473, 2.51, 2.548]}, "(-2/-3)_above_the_valence_band_eV": [1.156, 1.198, 1.238], "(-3/-4)_above_the_valence_band_eV": [1.745, 1.737, 1.727]}, "biaxial_strain_on_(0 0 1)_unless_another_is_named": {"strain_%": [-2.0, -1.0, 0.0, 1.0, 2.0], "stress_GPa": [-1.41, -0.68, 0.0, 0.64, 1.24], "volume_change_per_unit_strain": 0.93, "band_gap_eV": [2.187, 2.174, 2.156, 2.055, 1.957], "rise_of_the_valence_top_beyond_its_mean_slope_meV": [60, 29, 0, 51, 98], "what_spin–orbit_coupling_would_add_to_that_rise_meV": [3, 2, 0, -24, -44], "charge_-2": {"plane": ["(0 1 0)", "(0 1 0)", null, "(0 0 1)", "(0 0 1)"], "change_in_formation_energy_meV": [-390, -179, 0, -88, -188], "mean_distance_from_an_empty_site_of_Zn_to_its_neighbours_Å": [2.487, 2.503, 2.521, 2.546, 2.574]}, "charge_-3": {"plane": ["(0 1 0)", "(0 1 0)", null, "(0 0 1)", "(0 0 1)"], "change_in_formation_energy_meV": [-426, -194, 0, -95, -199], "mean_distance_from_an_empty_site_of_Zn_to_its_neighbours_Å": [2.479, 2.498, 2.519, 2.547, 2.575]}, "charge_-4": {"plane": ["(0 0 1)", "(0 0 1)", null, "(0 1 0)", "(0 1 0)"], "change_in_formation_energy_meV": [-448, -208, 0, -149, -303], "mean_distance_from_an_empty_site_of_Zn_to_its_neighbours_Å": [2.469, 2.488, 2.51, 2.537, 2.564]}, "(-2/-3)_above_the_valence_band_eV": [1.162, 1.183, 1.198, 1.191, 1.187], "(-3/-4)_above_the_valence_band_eV": [1.715, 1.723, 1.737, 1.683, 1.633]}, "uniaxial_stress_along_[1 1 0]_unless_another_is_named": {"strain_%": [-1.0, 0.0, 1.0], "stress_GPa": [-0.66, 0.0, 0.64], "volume_change_per_unit_strain": 0.46, "band_gap_eV": [2.129, 2.156, 2.106], "rise_of_the_valence_top_beyond_its_mean_slope_meV": [48, 0, 25], "what_spin–orbit_coupling_would_add_to_that_rise_meV": [-22, 0, -2], "charge_-2": {"direction": ["[1 0 1]", null, "[1 -1 0]"], "change_in_formation_energy_meV": [-189, 0, -49], "mean_distance_from_an_empty_site_of_Zn_to_its_neighbours_Å": [2.514, 2.521, 2.53]}, "charge_-3": {"direction": ["[1 0 1]", null, "[1 0 -1]"], "change_in_formation_energy_meV": [-220, 0, -52], "mean_distance_from_an_empty_site_of_Zn_to_its_neighbours_Å": [2.508, 2.519, 2.534]}, "charge_-4": {"direction": ["[1 1 0]", null, "[1 0 -1]"], "change_in_formation_energy_meV": [-243, 0, -70], "mean_distance_from_an_empty_site_of_Zn_to_its_neighbours_Å": [2.5, 2.51, 2.525]}, "(-2/-3)_above_the_valence_band_eV": [1.167, 1.198, 1.194], "(-3/-4)_above_the_valence_band_eV": [1.713, 1.737, 1.719]}}, "run_times": ["r²SCAN relaxation and search for lower states of the perfect supercell, in the DFT code (256 atoms): 494 s on 32 vCPUs (AMD EPYC).", "r²SCAN relaxation, in the DFT code, 4 runs (254 atoms): 261 to 1,042 s each on 32 vCPUs (AMD EPYC 9755).", "HSE06 relaxation and search for lower states of the perfect supercell, in the DFT code (256 atoms): 110 s on one H100.", "HSE06 relaxation and search for lower states, in the DFT code, 3 runs (254 atoms): 121 to 125 s each on one H100.", "HSE06 relaxations and searches for lower states under strain of the perfect supercell, in the DFT code, 7 runs (256 atoms): 214 to 430 s each on one H100.", "HSE06 relaxations and searches for lower states under strain, in the DFT code, 3 runs (254 atoms): 902 to 972 s each on one H100.", "DD-r²SCAN relaxation and search for lower states of the perfect supercell, in the DFT code (256 atoms): 155 s on one H100.", "DD-r²SCAN relaxation and search for lower states, in the DFT code, 3 runs (254 atoms): 155 to 162 s each on one H100.", "r²SCAN relaxation and search for lower states, in the DFT code, 3 runs (254 atoms): 607 to 1,106 s each on 32 vCPUs (AMD EPYC 9755)."]}